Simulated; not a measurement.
{"property": "nucleation of a metal on a surface: a small cluster, flat against heaped", "metal": "Mn", "atoms": 3, "substrate": "β-Si₃N₄(10-10) with 4.5 NH₂ and 4.5 NH per nm²", "series": ["Mn clusters on β-Si₃N₄(10-10) with 4.5 NH₂ and 4.5 NH per nm², by the number of atoms", "Clusters of 3 atoms on β-Si₃N₄(10-10) with 4.5 NH₂ and 4.5 NH per nm², by the metal", "Clusters of 3 Mn atoms, by the substrate"], "slab": "The slab was cut from the bulk crystal, with six planes of Si. Its lowest layers are held at the bulk's places, and their cut bonds are capped with H. Its top was annealed with the learned potential PET-MAD-S 1.6, and r²SCAN+rVV10 then chose among several forms. Its cell has 120 atoms.", "method": "Plane-wave PAW DFT, with a dipole correction, a 2×2 k-mesh and 0.03 eV of Gaussian smearing, from which the energies are extrapolated to none. r²SCAN+rVV10 (cutoff 510 eV) chose the structures. PBEsol (510 eV) and rev-vdW-DF2 (510 eV) relaxed those again wherever they give a value, with no wider search. All are on r²SCAN+rVV10's lattice. In the DFT code each final energy had a search for lower electronic states with collinear spins, which doesn't try every magnetic order. There is no spin–orbit, zero-point or thermal term, and no vibrations were calculated. The free atom is in each method's lowest state, which needn't be the real atom's.", "search": "The learned potentials PET-MAD-S v1.6.0 and PET-OMat-S v1.0.0 (with D3) and a third one relaxed 370 random, grown and altered starts, and any that split or came within 4.3 Å of its periodic image was dropped. r²SCAN+rVV10 at 450 eV on a 1×1 k-mesh shifted off Γ began to relax 17 of their low structures, and went on with 5, of which 2 had the full settings. A potential also chose some of the relaxations' steps, but every structure here ends on DFT's own forces (at most 0.06 eV/Å, or 0.08 in the other relaxed methods).", "definitions": "A cluster is heaped if an atom sits on top of others, or stands over 1.2 Å above one and clearly further from the slab, so an upright one counts. Any other is called flat, and can be tilted, puckered or even three-dimensional. Either may be a saddle. One under which a bond of the slab has parted counts apart, as reacted. Reactions, alloying and defects weren't searched for. But for their difference, the energies are of the lower of flat and heaped, and a positive binding is a gain.", "known_errors": "This method missed our own marks against measurements. In r²SCAN+rVV10, dimers' binding on metals had a median error of 47% (0.09 eV; always guessing the measured median gives 34%), too strong in 6 of 14, with the right sign in 10 of 11 changes over 0.1 eV. Lone atoms' binding, nearly all on metals, had a median error of 26% (0.53 eV; always guessing the measured median gives 15%), too strong in 21 of 26, with the right sign in 48 of 62 changes over 0.1 eV. Whether the flat cluster of six is the lower gave the observed wetting in 50 of 59 pairs, and wrongly said 'wets' in 9 and 'does not wet' in 0, while guessing that metals alone are wetted gets 50. No nitride, silica or passivated face was among these. A search of twice the effort from another seed, on 25 random pairs of this sort, ended over 0.1 eV lower for 8 of 129 structures and as much higher for 1 (by at most 1.2 eV, or 11% of that one's binding against free atoms). It found 6 forms that the first hadn't, and missed 3. With a denser mesh (and a metal one layer thicker) or a wider sheet, the binding per atom of 12 clusters of four against free atoms moved by at most 0.09 eV (2%). Heaped less flat moved by at most 0.11 eV (10% of its mean size), but for one case whose new search missed the lowest heap, by 2.0 eV.", "doubts": ["Some of these results are doubtful; see the notes after them."], "note": "Its heaped form reaches 1.0 Å deeper than the flat one, into the surface or a hollow of it, and so isn't a mound on top.", "energies_eV": {"heaped less flat, for the whole cluster (positive if flat is lower)": {"r²SCAN+rVV10": -0.03, "PBEsol": -0.16, "rev-vdW-DF2": -0.03}, "binding per atom, against lone adatoms": {"r²SCAN+rVV10": 0.67, "PBEsol": 1.0, "rev-vdW-DF2": 0.72}, "binding of the last atom, against a lone adatom": {"r²SCAN+rVV10": 1.33, "PBEsol": 1.98, "rev-vdW-DF2": 1.33}, "binding per atom, against free atoms": {"r²SCAN+rVV10": 1.33, "PBEsol": 1.68, "rev-vdW-DF2": 1.34}}, "agreement_on_the_sign": {"heaped less flat, for the whole cluster (positive if flat is lower)": "too close to tell, as a value is within 0.05 eV of zero", "binding per atom, against lone adatoms": "all 3 methods agree"}, "changes_of_form": ["The methods' values for the flat cluster are of unlike magnetic states, whose atoms' moments sum to 13.0 μB in r²SCAN+rVV10, 4.7 μB in PBEsol and 12.8 μB in rev-vdW-DF2."], "structures_in_r²SCAN+rVV10": {"surface_cell_ang": [[11.56, 0.0], [-1.57, 11.45]], "flat": {"shape": "planar", "raised_atoms": 0, "distances_between_neighbours_ang": [2.66, 2.7, 2.71], "each_atom's_nearest_in_the_slab_ang": ["N 2.22", "H 2.71, H 2.93", "N 2.18"], "heights_over_the_clean_slab's_highest_atom_but_H_ang": [0.52, 1.28, 0.62], "largest_move_of_a_slab_atom_but_H_ang": 0.53, "bader_charge_e": 0.19, "atoms'_Hirshfeld_moments_muB": [4.2, 4.6, 4.1], "moment_of_the_cell_muB": 13.0, "highest_filled_and_lowest_empty_level_on_the_mesh_from_the_vacuum_eV": [-3.07, -2.29], "binding_within_the_cluster_lifted_off_and_frozen_eV": 1.94, "binding_of_that_frozen_cluster_to_the_slab_eV": 2.03, "distance_to_its_periodic_image_ang": 9.0, "atoms_from_its_middle_ang": ["Mn 0.34 1.51 -0.29", "Mn 1.10 -0.98 0.47", "Mn -1.44 -0.53 -0.18"], "nearest_slab_atoms_ang": ["N -2.93 -2.02 -0.75", "N 1.66 3.22 -0.77", "H 0.30 -0.53 -2.08", "H -1.74 1.25 -2.09", "H -2.58 -2.90 -0.37", "H 1.20 4.03 -0.35", "H 2.54 3.01 -0.31", "H -3.84 -1.78 -0.36", "H 3.27 0.80 -0.38", "N 0.84 2.34 -3.24", "H 2.39 -2.39 -2.08", "H -0.59 -3.65 -0.22", "Si -3.06 -2.15 -2.51", "Si 1.89 3.51 -2.51"]}, "heaped": {"shape": "planar", "raised_atoms": 1, "distances_between_neighbours_ang": [2.46, 2.55, 2.86], "each_atom's_nearest_in_the_slab_ang": ["N 2.23, H 2.26, N 2.32", "N 2.19, N 2.34", "H 3.13, H 3.41, H 3.50"], "heights_over_the_clean_slab's_highest_atom_but_H_ang": [-0.47, 0.85, 1.81], "largest_move_of_a_slab_atom_but_H_ang": 0.27, "bader_charge_e": 0.26, "atoms'_Hirshfeld_moments_muB": [4.1, 4.3, -5.3], "moment_of_the_cell_muB": 3.0, "highest_filled_and_lowest_empty_level_on_the_mesh_from_the_vacuum_eV": [-2.79, -2.17], "binding_within_the_cluster_lifted_off_and_frozen_eV": 1.81, "binding_of_that_frozen_cluster_to_the_slab_eV": 2.19, "distance_to_its_periodic_image_ang": 9.3, "atoms_from_its_middle_ang": ["Mn -0.14 0.99 -1.20", "Mn -0.52 -1.52 0.12", "Mn 0.66 0.53 1.08"], "nearest_slab_atoms_ang": ["N -2.49 -1.98 -0.72", "N -1.18 1.93 -2.94", "H 1.35 -0.44 -2.12", "N 0.99 0.03 -2.98", "N -0.23 -3.68 -0.71", "H -1.89 2.47 -2.42", "H -2.80 -2.92 -0.48", "H -0.99 -4.19 -0.28", "H -3.24 -1.36 -0.37", "H 0.63 -4.12 -0.37", "H 1.80 3.07 -0.35", "N 1.52 2.80 -3.17", "N -0.81 -2.13 -2.98", "Si -2.42 -1.75 -2.47", "Si -0.11 3.14 -3.63", "Si 2.07 1.22 -3.63", "Si -0.22 -3.67 -2.46", "Si -2.09 0.84 -3.98"]}}, "lone_adatom": {"binding_against_the_free_atom_eV": {"r²SCAN+rVV10": 0.66, "PBEsol": 0.68, "rev-vdW-DF2": 0.61}, "in_r²SCAN+rVV10": {"each_atom's_nearest_in_the_slab_ang": ["N 2.23, H 2.54"], "heights_over_the_clean_slab's_highest_atom_but_H_ang": [0.76], "largest_move_of_a_slab_atom_but_H_ang": 0.13, "bader_charge_e": 0.08, "atoms'_Hirshfeld_moments_muB": [4.9], "moment_of_the_cell_muB": 5.0, "highest_filled_and_lowest_empty_level_on_the_mesh_from_the_vacuum_eV": [-3.31, -1.7]}}, "free_atom's_unpaired_electrons": {"r²SCAN+rVV10": 5.0, "PBEsol": 5.0, "rev-vdW-DF2": 5.0, "HSE06+D3(BJ)": 5.0}, "clean_slab_in_r²SCAN+rVV10": {"band_edges_from_the_vacuum_on_a_2x2_mesh_through_Gamma_eV": [-4.8, -0.71]}, "other_runs": "Those of the lone adatom, the clean slab and the other references are in this pair's record of two atoms, and each smaller cluster's in its own.", "notes_on_the_results": {"doubts": ["Under the heaped cluster of 2, a slab atom over 4.5 Å away moved by 1.0 Å, so its energy may include a change of the surface itself.", "Under the flat cluster, a slab atom over 4.5 Å away moved by 1.2 Å, so its energy may include a change of the surface itself.", "Under the heaped cluster, a slab atom over 4.5 Å away moved by 1.1 Å, so its energy may include a change of the surface itself.", "The program questioned the state or energy of the lone adatom in HSE06+D3(BJ) (dispersion_reference_change), the flat cluster of 2 in HSE06+D3(BJ) (dispersion_reference_change) and the heaped cluster of 2 in HSE06+D3(BJ) (dispersion_reference_change)."]}, "run_times": ["relaxations with a learned potential, and not DFT, 4 runs (123 atoms): 1 to 26 s each on one shared H100.", "search for a cluster's structures on the learned potential PET-MAD-S v1.6.0 (123 atoms): 1,766 s on 8 vCPUs (AMD EPYC).", "search for a cluster's structures on the learned potential PET-OMat-S v1.0.0 (123 atoms): 1,016 s on 8 vCPUs (AMD EPYC).", "r²SCAN+rVV10 points of a first look at a cluster, in the DFT code, 10 runs (123 atoms): 15 to 21 s each on one H100.", "r²SCAN+rVV10 points of a first look at a cluster (first steps chosen on PET-OMat-S v1.0.0, corrected to them), in the DFT code, 5 runs (123 atoms): 22 to 24 s each on one H100.", "r²SCAN+rVV10 points of a first look at a cluster (first steps chosen on PET-MAD-S v1.6.0, corrected to them), in the DFT code, 2 runs (123 atoms): 27 to 28 s each on one H100.", "r²SCAN+rVV10 points that relax a cluster, in the DFT code, 2 runs (123 atoms): 14 to 20 s each on one H100.", "r²SCAN+rVV10 points that relax a cluster (first steps chosen on PET-OMat-S v1.0.0, corrected to them), in the DFT code, 3 runs (123 atoms): 27 to 30 s each on one H100.", "r²SCAN+rVV10 points that relax a cluster, with the search for lower states, in the DFT code (123 atoms): 35 s on one H100.", "r²SCAN+rVV10 points that relax a cluster, with the search for lower states (first steps chosen on PET-OMat-S v1.0.0, corrected to them), in the DFT code (123 atoms): 54 s on one H100.", "PBEsol points that relax a cluster, with the search for lower states, in the DFT code, 2 runs (123 atoms): 24 to 62 s each on one H100.", "rev-vdW-DF2 points that relax a cluster, with the search for lower states, in the DFT code (123 atoms): 35 s on one H100.", "r²SCAN+rVV10 single points of a cluster lifted off its slab, with the search for lower states, in the DFT code, 2 runs (3 atoms): 11 to 20 s each on one H100.", "PBEsol points that relax a cluster, with the search for lower states (first steps chosen on PET-OMat-S v1.0.0, corrected to them), in the DFT code (123 atoms): 44 s on one H100.", "rev-vdW-DF2 points that relax a cluster, with the search for lower states (first steps chosen on PET-OMat-S v1.0.0, corrected to them), in the DFT code (123 atoms): 53 s on one H100."]}